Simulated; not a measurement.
{"title": "Ordered monolayers of R–PO(OH)₂ (R = 1H,1H,2H,2H-perfluorodecyl) on bare Co(0001)", "method": "Plane-wave PAW DFT in VASP 6.6.1, at 0 K with no vibrations. rev-vdW-DF2 relaxed the structures, and r²SCAN+rVV10, optB88-vdW and BEEF-vdW are single points on those. The three vdW-DFs use VASP's recommended PAW datasets at 500 eV, and r²SCAN+rVV10 harder ones at 600 eV. The single points have real-space projectors, a dipole correction and on a metal a finer mesh of k-points than the relaxations. Smearing is Gaussian, of 0.15 eV on a metal and otherwise 0.03, and energies are extrapolated to none. At each density, rigid molecules with extended chains were packed from random starts, the learned potential PET-MAD-S with D3 relaxed and varied the best of those, and DFT relaxed the lowest few. The free molecule is the lowest of up to four conformers, with its chain extended. The face is a ferromagnet, with collinear spins.", "known_errors": "This kind of calculation missed our marks against measured monolayers, each of which was compared at its measured density, or else at the one with the lowest energy per molecule. For 33 layers the change of work function was off by 0.5 to 0.6 eV (69 to 87%, by the functional), mostly too negative, which is about as poor as guessing one value. Only 8 of those were measured from a clean face, and there rev-vdW-DF2 was off by 0.4 eV (56%). The tilts of 22 were off by 23° (109%), mostly too large. The thicknesses of 13 were off by 18%, and the densities of 18 by 19%, both mostly too small. The energies are unchecked. A second, harder search of 55 random layers found a packing over 0.1 eV lower for 3 of them, by up to 0.3 eV (16%). It moved their changes of work function, which depend strongly on the packing, by about 0.14 eV (12%) on average, and by up to 1.6 eV. Finer k-points moved 16 layers' energies by at most 0.02 eV (0.3% on average). The layer is a perfect crystal with at most three molecules in its cell, on a flat face. So small a cell can space the heads unevenly, which overstates a layer's crowding. A real layer has disordered chains, domains and pinholes, and may rebuild the face, as thiolates do on Cu, Ag and Au by binding adatoms. The search started from the stated form of the head, with acidic protons free to move, so another form may be lower. No barrier to forming the layer, or to its falling apart, was calculated. The energies leave out the entropy that a gas loses on binding, and any solvent, so they don't by themselves say which density forms. ", "face": {"name": "bare Co(0001)", "made": "The slab was cut from the bulk crystal, with 4 atomic layers. The lowest 2 are held at the bulk's places. It keeps the lattice constants of r²SCAN+rVV10, and was relaxed again in each layer's own cell."}, "molecule": {"formula": "C₁₀H₆F₁₇O₃P", "smiles": "OP(=O)(O)CCC(F)(F)C(F)(F)C(F)(F)C(F)(F)C(F)(F)C(F)(F)C(F)(F)C(F)(F)F", "R": "1H,1H,2H,2H-perfluorodecyl"}, "equation": "R–PO(OH)₂ → RPO₃* + H₂", "notation": "* marks what is on the face, and a negative energy is downhill from the clean face and the gas. A tilt is from the face's normal, and the thickness runs from the clean face's highest atom to each molecule's highest, both other than H, and is averaged over the cell's molecules. The change of work function is that of the vacuum level over the face, against that under the slab. The change of moment is the whole cell's spin less the clean slab's, and is uncertain by about 0.2 μB, a third of a thiolate's.", "layers": [{"molecules_per_nm²": 3.81, "area_per_molecule_Å²": 26.3, "molecules_in_the_cell": 2, "k_points": "4×8, and 3×6 in r²SCAN+rVV10", "energy_of_the_equation_per_molecule_eV": {"rev-vdW-DF2": -1.97, "r²SCAN+rVV10": -2.43, "optB88-vdW": -2.63, "BEEF-vdW": -1.67}, "energy_per_area_in_rev-vdW-DF2_eV_per_nm²": -7.5, "change_of_work_function_eV": {"rev-vdW-DF2": 0.73, "r²SCAN+rVV10": 0.65, "optB88-vdW": 0.81, "BEEF-vdW": 0.99}, "change_of_moment_per_molecule_μB": {"rev-vdW-DF2": 0.2, "r²SCAN+rVV10": 0.8, "optB88-vdW": 0.2, "BEEF-vdW": 0.3}, "work_function_of_the_clean_slab_eV": {"rev-vdW-DF2": 5.23, "r²SCAN+rVV10": 5.12, "optB88-vdW": 5.24, "BEEF-vdW": 5.14}, "tilt_of_each_tail_degrees": [30, 30], "thickness_Å": 15.3, "gauche_bonds_within_the_cell's_tails": 0, "each_molecule's_bonds_to_the_face_Å": ["O–Co 1.99, O–Co 2.01, O–Co 2.02, O–Co 2.11", "O–Co 1.99, O–Co 2.06, O–Co 2.07, O–Co 2.18, O–Co 2.24"], "packings_relaxed_with_the_potential": 80, "DFT's_other_packings_above_it_eV_per_molecule": [0.01, 0.14]}, {"molecules_per_nm²": 3.17, "area_per_molecule_Å²": 31.5, "molecules_in_the_cell": 1, "k_points": "7×9, and 5×6 in r²SCAN+rVV10", "energy_of_the_equation_per_molecule_eV": {"rev-vdW-DF2": -1.92, "r²SCAN+rVV10": -2.4, "optB88-vdW": -2.53, "BEEF-vdW": -1.61}, "energy_per_area_in_rev-vdW-DF2_eV_per_nm²": -6.1, "change_of_work_function_eV": {"rev-vdW-DF2": -0.07, "r²SCAN+rVV10": -0.13, "optB88-vdW": -0.01, "BEEF-vdW": 0.15}, "change_of_moment_per_molecule_μB": {"rev-vdW-DF2": 0.3, "r²SCAN+rVV10": 0.9, "optB88-vdW": 0.3, "BEEF-vdW": 0.4}, "work_function_of_the_clean_slab_eV": {"rev-vdW-DF2": 5.23, "r²SCAN+rVV10": 5.11, "optB88-vdW": 5.24, "BEEF-vdW": 5.14}, "tilt_of_each_tail_degrees": [42], "thickness_Å": 13.5, "gauche_bonds_within_the_cell's_tails": 0, "each_molecule's_bonds_to_the_face_Å": ["O–Co 2.06, O–Co 2.06, O–Co 2.11, O–Co 2.17, O–Co 2.19, O–Co 2.28"], "packings_relaxed_with_the_potential": 80, "DFT's_other_packings_above_it_eV_per_molecule": [0.0, 0.01]}, {"molecules_per_nm²": 2.72, "area_per_molecule_Å²": 36.8, "molecules_in_the_cell": 1, "k_points": "7×7, and 5×5 in r²SCAN+rVV10", "energy_of_the_equation_per_molecule_eV": {"rev-vdW-DF2": -1.91, "r²SCAN+rVV10": -2.04, "optB88-vdW": -2.45, "BEEF-vdW": -1.7}, "energy_per_area_in_rev-vdW-DF2_eV_per_nm²": -5.2, "change_of_work_function_eV": {"rev-vdW-DF2": 0.67, "r²SCAN+rVV10": 0.64, "optB88-vdW": 0.74, "BEEF-vdW": 0.91}, "change_of_moment_per_molecule_μB": {"rev-vdW-DF2": 0.1, "r²SCAN+rVV10": 0.9, "optB88-vdW": 0.0, "BEEF-vdW": 0.2}, "work_function_of_the_clean_slab_eV": {"rev-vdW-DF2": 5.23, "r²SCAN+rVV10": 5.11, "optB88-vdW": 5.23, "BEEF-vdW": 5.14}, "tilt_of_each_tail_degrees": [47], "thickness_Å": 13.1, "gauche_bonds_within_the_cell's_tails": 0, "each_molecule's_bonds_to_the_face_Å": ["O–Co 1.91, O–Co 1.93, O–Co 1.95"], "packings_relaxed_with_the_potential": 72, "DFT's_other_packings_above_it_eV_per_molecule": [0.04, 0.14]}], "between_the_densities": {"molecules_per_nm²_with_the_lowest_energy_per_molecule": {"rev-vdW-DF2": 3.81, "r²SCAN+rVV10": 3.81, "optB88-vdW": 3.81, "BEEF-vdW": 2.72}, "one_density_is_within_0.05_eV_of_the_lowest_in_every_method": true, "energy_of_each_added_molecule_eV": {"from 2.72 to 3.17 per nm²": {"rev-vdW-DF2": -2.0, "r²SCAN+rVV10": -4.5, "optB88-vdW": -3.0, "BEEF-vdW": -1.1}, "from 3.17 to 3.81 per nm²": {"rev-vdW-DF2": -2.2, "r²SCAN+rVV10": -2.6, "optB88-vdW": -3.2, "BEEF-vdW": -2.0}}, "note": "An added molecule's energy is a small difference between two layers, which magnifies their errors several times."}, "structure_of_one_layer": {"molecules_per_nm²": 3.17, "cell_Å": [[-1.232, 6.4, 0.0], [-4.927, 0.0, 0.0], [0.0, 0.0, 42.0]], "atoms_Å": ["Co -2.46 1.42 1.00 held", "Co -1.23 0.71 3.00 held", "Co -2.46 1.43 5.05", "Co -1.21 0.74 6.97", "Co -3.69 3.56 1.00 held", "Co -2.46 2.84 3.00 held", "Co -3.69 3.55 5.01", "Co -2.46 2.86 7.00", "Co -4.93 5.69 1.00 held", "Co -3.69 4.98 3.00 held", "Co -4.94 5.70 5.04", "Co -3.67 5.00 6.88", "Co -4.93 1.42 1.00 held", "Co -3.69 0.71 3.00 held", "Co -4.92 1.43 5.05", "Co -3.67 0.70 7.02", "Co -1.23 3.56 1.00 held", "Co -4.93 2.84 3.00 held", "Co -1.22 3.56 5.06", "Co -4.93 2.83 7.01", "Co -2.46 5.69 1.00 held", "Co -1.23 4.98 3.00 held", "Co -2.44 5.70 5.01", "Co -1.25 4.99 7.02", "O 2.25 -0.16 8.68", "P 1.61 -1.47 9.29", "O 2.26 -2.74 8.58", "O 0.09 -1.48 9.08", "C 2.09 -1.62 11.02", "C 1.40 -2.83 11.68", "C 2.31 -3.49 12.70", "F 2.87 -2.55 13.53", "F 3.36 -4.12 12.05", "C 1.57 -4.55 13.57", "F 0.54 -3.90 14.19", "F 1.05 -5.49 12.72", "C 2.42 -5.29 14.67", "F 2.96 -4.35 15.49", "F 3.41 -5.98 14.03", "C 1.61 -6.31 15.56", "F 1.10 -7.27 14.73", "F 0.59 -5.63 16.16", "C 2.45 -7.02 16.68", "F 2.97 -6.06 17.50", "F 3.47 -7.70 16.08", "C 1.65 -8.03 17.57", "F 0.64 -7.35 18.20", "F 1.11 -8.99 16.76", "C 2.49 -8.76 18.67", "F 3.03 -7.83 19.51", "F 3.49 -9.47 18.07", "C 1.71 -9.78 19.56", "F 2.59 -10.32 20.44", "F 1.17 -10.77 18.82", "F 0.73 -9.16 20.26", "H 1.86 -0.68 11.54", "H 3.19 -1.72 10.98", "H 1.13 -3.60 10.94", "H 0.47 -2.51 12.18"]}, "run_times": ["rev-vdW-DF2 relaxation of a molecule in VASP, with the learned potential PET-MAD-S choosing the steps, 3 runs (37 atoms): 749 to 2,086 s each on 32 vCPUs (AMD EPYC).", "single points of a molecule in VASP, in rev-vdW-DF2, optB88-vdW, BEEF-vdW (37 atoms): 1,159 s on 32 vCPUs (AMD EPYC).", "single points of a molecule in VASP, in r²SCAN+rVV10 (37 atoms): 684 s on 32 vCPUs (AMD EPYC).", "rev-vdW-DF2 relaxation of a molecule in VASP, with the learned potential PET-MAD-S choosing the steps (2 atoms): 160 s on 8 vCPUs (AMD EPYC).", "single points of a molecule in VASP, in rev-vdW-DF2, optB88-vdW, BEEF-vdW (2 atoms): 206 s on 8 vCPUs (AMD EPYC).", "single points of a molecule in VASP, in r²SCAN+rVV10 (2 atoms): 183 s on 8 vCPUs (AMD EPYC).", "search over packings with the learned potential PET-MAD-S and D3 (110 atoms): 1,107 s on 32 vCPUs (AMD EPYC).", "rev-vdW-DF2 relaxation in VASP, with the learned potential PET-MAD-S choosing the steps, 9 runs (59 to 110 atoms): 9,692 to 27,072 s each on 32 vCPUs (AMD EPYC, Intel Xeon).", "rev-vdW-DF2 relaxation in VASP, with the learned potential PET-MAD-S choosing the steps, 6 runs (24 to 40 atoms): 2,243 to 10,462 s each on 16 vCPUs (AMD EPYC).", "single points in VASP, with no result as it passed its time limit, 2 runs: 39,604 s each on 32 vCPUs (AMD EPYC).", "single points in VASP, in rev-vdW-DF2, optB88-vdW, BEEF-vdW, with spin (110 atoms): 10,323 s on 60 vCPUs (Intel Xeon).", "single points in VASP, in r²SCAN+rVV10, with spin (110 atoms): 16,428 s on 60 vCPUs (AMD EPYC).", "single points in VASP, in rev-vdW-DF2, optB88-vdW, BEEF-vdW, with spin, 5 runs (24 to 63 atoms): 4,740 to 10,847 s each on 32 vCPUs (AMD EPYC, Intel Xeon).", "single points in VASP, in r²SCAN+rVV10, with spin, 5 runs (24 to 63 atoms): 8,538 to 14,942 s each on 32 vCPUs (AMD EPYC).", "search over packings with the learned potential PET-MAD-S and D3, 2 runs (59 to 63 atoms): 464 to 623 s each on 16 vCPUs (AMD EPYC)."]}